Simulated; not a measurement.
{"material": "Cmcm Sr₂Ta₂O₇(010) on P4/nmm LaCuOS(102)", "family": "junctions of semiconductors and insulators", "design": {"substrate": "LaCuOS", "film": "Sr2Ta2O7", "fit": 1}, "method": "One abrupt interface between two stoichiometric slabs in vacuum, at 0 K, with the film strained to the substrate. Indices are on the axes of each space group's standard setting. Each crystal was relaxed beforehand in r²SCAN+rVV10 in VASP. The learned potential PET-MAD ranked its faces and endings, and with D3 chose the arrangement, and but for magnetic metals and some other magnets set the film's thinning and inner displacements and each slab's far face, which DFT holds as they are. r²SCAN+rVV10 in our DFT code (PAW, 480 eV, dipole correction) relaxed up to 6 Å on each side of the interface, and the same atoms of each slab alone, for up to three pairs of endings. The values are those of the pair with the highest work of separation less the cost of its two cuts, which is the potential's less what the bare slabs gain in DFT. Band edges are those of the unstrained bulk crystals in HSE06, plus any spin–orbit shift from r²SCAN in VASP, lined up by the atoms' potentials in each slab's middle, and followed to the interface along any field there.", "check_against_measurements": {"summary": "The valence offsets were compared with published measurements on 103 pairs, whatever face was measured, and the conduction offsets on 40, many of them derived from measured gaps. They were 0.91 and 0.93 eV off (root mean square). Half of the valence offsets were within 0.38 eV, but 19 missed by over 1 eV, and the worst by 3.9 eV. Sorted afterwards, those with a face that is said to be made neutral by a partly filled plane, or with a warning of a field, did no better than predicting no change, and those with a gap of over 6 eV were about 1.2 eV off. The work and the dipole are unchecked. About a fifth of the library was added after this comparison: most of its magnets, ordered alloys and semimetals, every crystal of over 24 atoms, and those with Pr, Nd or a noble gas.", "properties": {"valence offset": {"bar": "missed, with a mean error in a change of 0.92 eV, against a bar of 0.35 and 1.76 for predicting no change", "least_change_taken_as_resolved": "0.95 eV"}, "conduction offset": {"bar": "missed, with a mean error in a change of 0.70 eV, against a bar of 0.35 and 1.42 for predicting no change", "least_change_taken_as_resolved": "0.95 eV"}}}, "known_limit": "Our DFT code often warns that a k-mesh, which is shifted off Γ, lacks the crystal's symmetry. For 107 bulk crystals with that warning, the HSE06 gaps were within 0.1 eV of VASP's. Its effect on the slabs is untested.", "warnings": ["Nothing tests how far the two crystals would react in time, or whether this interface could be grown. Other faces, endings or oxygen contents can give very different values."], "substrate": {"formula": "LaCuOS", "space_group": "P4/nmm", "lattice_lengths_A": [3.965, 3.965, 8.464], "face": "(102)", "cells_in_the_ending": 1, "outer_planes_before_relaxing": "CuO, LaS at 0.6 Å, LaS at 0.9 Å, CuO at 1.4 Å", "on_the_relaxed_bare_face": "each element's outermost atom lies at a depth of 0.0 Å for O, 0.6 Å for Cu, 0.6 Å for S and 0.7 Å for La", "hse06_gap_eV": 2.86, "r2scan_rvv10_gap_without_spin_orbit_coupling_eV": 1.91, "spin_orbit_coupling_included": true, "bare_ionisation_energy_eV": 4.62, "bare_electron_affinity_eV": 1.76}, "film": {"formula": "Sr2Ta2O7", "space_group": "Cmcm", "lattice_lengths_A": [3.955, 27.185, 5.689], "face": "(010)", "cells_in_the_ending": 1, "outer_planes_before_relaxing": "SrO₂, TaO at 1.6 Å", "on_the_relaxed_bare_face": "each element's outermost atom lies at a depth of 0.0 Å for O, 0.5 Å for Sr and 1.2 Å for Ta", "note": "The lattice lengths are the unstrained crystal's, and the bare levels the strained film's.", "hse06_gap_eV": 4.36, "r2scan_rvv10_gap_without_spin_orbit_coupling_eV": 3.43, "spin_orbit_coupling_included": true, "bare_ionisation_energy_eV": 7.57, "bare_electron_affinity_eV": 3.21}, "fit": "2 cells of Sr₂Ta₂O₇(010) on 1 of LaCuOS(102), with [100] along [010], in 46.0 Å² and 144 atoms; the film is strained by +1.9% and +0.2% in the plane and −0.6% along its normal", "values": {"valence_offset_eV": -3.22, "conduction_offset_eV": -1.72, "work_of_separation_J_per_m2": 0.91, "shortest_distance_across_A": 2.41, "interface_dipole_eV": -0.27, "alignment": "staggered (type II), with the lower conduction edge in Sr₂Ta₂O₇ and the higher valence edge in LaCuOS"}, "standard_errors": {}, "definitions": {"valence_offset_eV": "The film's valence edge less the substrate's.", "conduction_offset_eV": "The film's conduction edge less the substrate's.", "work_of_separation_J_per_m2": "The energy to part the interface into two relaxed slabs, with the film still strained.", "shortest_distance_across_A": "The shortest distance between an atom of the substrate and one of the film.", "interface_dipole_eV": "How far joining raises the film's levels against the substrate's, from where a common vacuum level puts them."}, "search": ["the learned potential PET-MAD, with D3's dispersion, relaxed 32 placings, and has a work of separation of 1.00 J/m² for this one", "LaCuOS ends, before relaxing and in one cell of its face, in CuO, LaS at 0.6 Å, LaS at 0.9 Å, CuO at 1.4 Å", "Sr₂Ta₂O₇ ends, before relaxing and in one cell of its face, in SrO₂, TaO at 1.6 Å"], "other_endings": [], "bonding": "shortest distance across 2.41 Å (Sr–O, the film's atom first); contacts within 1.17 times their covalent radii and 0.7 Å of both atoms' shortest: Sr–O 2.2 per nm² at 2.41 Å, O–La 6.5 per nm² at 2.59–3.14 Å, Sr–Cu 2.2 per nm² at 2.88 Å, Sr–S 2.2 per nm² at 3.33 Å", "structure": {"cell_A": [[3.965, 0.0, 0.0], [0.0, 11.598, 0.0], [0.0, 0.0, 60.48]], "symbols": "Cu O S La La S Cu O Cu O S La La S Cu O Cu O S La La S Cu O Cu O S La La S Cu O Cu O S La La S Cu O Cu O S La La S Cu O Cu O S La La S Cu O Sr O O Ta O O O Ta Sr O O O O Sr Ta O O O Ta O O Sr Sr O O Ta O O O Ta Sr O O O O Sr Ta O O O Ta O O Sr Sr O O Ta O O O Ta Sr O O O O Sr Ta O O O Ta O O Sr Sr O O Ta O O O Ta Sr O O O O Sr Ta O O O Ta O O Sr", "substrate_atoms": 56, "positions_from_the_learned_potential_A": [[0.0, 7.12, 8.1], [3.96, 1.16, 7.52], [0.0, 9.42, 8.12], [3.96, 3.4, 8.21], [1.98, 0.24, 8.31], [1.99, 5.98, 8.38], [1.98, 8.5, 9.11], [1.98, 2.49, 8.99], [0.0, 9.7, 10.47], [3.96, 3.83, 10.45], [0.01, 0.43, 10.97], [3.96, 6.14, 11.05], [1.98, 2.91, 11.35], [1.99, 8.67, 11.45], [1.98, 11.01, 11.87], [1.98, 5.19, 11.9], [0.0, 0.76, 13.34], [0.0, 6.56, 13.34], [0.0, 3.1, 13.87], [0.0, 8.83, 13.92], [1.98, 5.63, 14.21], [1.98, 11.37, 14.26], [1.98, 2.11, 14.79], [1.98, 7.91, 14.79], [0.0, 3.47, 16.23], [0.0, 9.27, 16.23], [0.0, 5.81, 16.76], [0.0, 11.54, 16.82], [1.98, 8.34, 17.1], [1.98, 2.48, 17.16], [1.98, 4.82, 17.68], [1.98, 10.62, 17.68], [0.0, 6.18, 19.13], [0.0, 0.38, 19.13], [0.0, 8.52, 19.65], [0.0, 2.66, 19.71], [1.98, 11.05, 19.99], [1.98, 5.19, 20.05], [1.98, 7.53, 20.57], [1.98, 1.73, 20.57], [0.0, 8.8, 22.05], [0.0, 3.15, 22.0], [0.0, 11.17, 22.43], [0.0, 5.4, 22.75], [1.98, 2.2, 22.83], [1.98, 7.8, 22.98], [1.98, 10.12, 23.38], [1.98, 4.43, 23.6], [3.96, 11.13, 24.75], [0.0, 5.74, 25.11], [3.96, 2.14, 25.39], [0.0, 7.96, 25.96], [1.98, 4.78, 25.93], [1.98, 10.35, 25.78], [1.98, 1.0, 25.5], [1.99, 7.0, 26.67], [0.01, 9.76, 52.45], [1.99, 11.21, 52.94], [1.99, 2.53, 52.96], [1.99, 1.07, 51.85], [0.0, 1.08, 51.48], [1.99, 11.25, 50.13], [1.98, 2.52, 50.14], [1.99, 9.78, 48.92], [0.01, 1.08, 48.89], [0.0, 9.78, 48.7], [1.98, 11.24, 47.43], [1.99, 2.53, 47.43], [0.0, 1.08, 46.16], [0.0, 9.78, 45.99], [1.99, 1.08, 45.94], [1.99, 11.21, 44.73], [1.99, 8.36, 44.73], [0.0, 9.78, 43.41], [1.99, 9.78, 43.11], [1.99, 11.14, 41.83], [1.99, 8.42, 41.84], [0.0, 1.08, 41.69], [1.99, 9.78, 39.66], [0.0, 11.32, 39.52], [0.0, 2.44, 39.52], [0.0, 1.08, 38.24], [1.99, 1.08, 37.95], [0.01, 11.26, 36.62], [0.0, 2.51, 36.62], [0.0, 9.78, 35.41], [1.99, 1.08, 35.36], [1.99, 9.78, 35.19], [0.0, 11.24, 33.93], [0.01, 2.53, 33.92], [1.99, 1.08, 32.62], [1.99, 9.81, 32.51], [0.01, 1.09, 32.43], [0.0, 11.21, 31.22], [0.0, 8.37, 31.25], [1.99, 9.72, 29.9], [0.01, 9.76, 29.58], [0.01, 11.13, 28.4], [0.01, 8.26, 28.46], [1.99, 0.93, 28.39], [0.01, 3.96, 52.45], [1.99, 5.41, 52.94], [1.99, 8.33, 52.96], [1.99, 6.87, 51.85], [0.0, 6.88, 51.48], [1.99, 5.45, 50.13], [1.98, 8.32, 50.14], [1.99, 3.98, 48.92], [0.01, 6.88, 48.89], [0.0, 3.98, 48.7], [1.98, 5.44, 47.43], [1.99, 8.33, 47.43], [0.0, 6.88, 46.16], [0.0, 3.98, 45.99], [1.99, 6.88, 45.94], [1.99, 5.41, 44.73], [1.99, 2.56, 44.73], [0.0, 3.98, 43.41], [1.99, 3.98, 43.11], [1.99, 5.34, 41.83], [1.99, 2.62, 41.84], [0.0, 6.88, 41.69], [1.99, 3.98, 39.66], [0.0, 5.52, 39.52], [0.0, 8.24, 39.52], [0.0, 6.88, 38.24], [1.99, 6.88, 37.95], [0.01, 5.46, 36.62], [0.0, 8.31, 36.62], [0.0, 3.98, 35.41], [1.99, 6.88, 35.36], [1.99, 3.98, 35.19], [0.0, 5.44, 33.93], [0.01, 8.33, 33.92], [1.99, 6.86, 32.62], [1.99, 3.97, 32.5], [0.01, 6.88, 32.46], [0.0, 5.51, 31.12], [0.0, 2.64, 31.3], [1.99, 4.07, 29.87], [0.01, 3.93, 29.55], [0.0, 5.23, 28.22], [0.01, 2.42, 28.54], [1.99, 6.83, 29.12]], "relaxed_positions_A": [[0.0, 7.12, 8.1], [3.96, 1.16, 7.52], [0.0, 9.42, 8.12], [3.96, 3.4, 8.21], [1.98, 0.24, 8.31], [1.99, 5.98, 8.38], [1.98, 8.5, 9.11], [1.98, 2.49, 8.99], [0.0, 9.7, 10.47], [3.96, 3.83, 10.45], [0.01, 0.43, 10.97], [3.96, 6.14, 11.05], [1.98, 2.91, 11.35], [1.99, 8.67, 11.45], [1.98, 11.01, 11.87], [1.98, 5.19, 11.9], [0.0, 0.76, 13.34], [0.0, 6.56, 13.34], [0.0, 3.1, 13.87], [0.0, 8.83, 13.92], [1.98, 5.63, 14.21], [1.98, 11.37, 14.26], [1.98, 2.11, 14.79], [1.98, 7.91, 14.79], [0.0, 3.47, 16.23], [0.0, 9.27, 16.23], [0.0, 5.81, 16.76], [0.0, 11.54, 16.82], [1.98, 8.34, 17.1], [1.98, 2.48, 17.16], [1.98, 4.82, 17.68], [1.98, 10.62, 17.68], [0.0, 6.18, 19.13], [0.0, 0.38, 19.13], [0.0, 8.52, 19.65], [0.0, 2.66, 19.71], [1.98, 11.05, 19.99], [1.98, 5.19, 20.05], [1.98, 7.53, 20.57], [1.98, 1.73, 20.57], [0.0, 8.82, 22.06], [0.0, 3.15, 22.02], [0.0, 11.19, 22.47], [0.0, 5.41, 22.7], [1.98, 2.19, 22.83], [1.98, 7.83, 23.0], [1.98, 10.13, 23.44], [1.98, 4.45, 23.59], [3.96, 11.18, 24.79], [0.0, 5.77, 25.1], [3.96, 2.18, 25.45], [0.0, 7.98, 25.93], [1.98, 4.79, 25.88], [1.98, 10.4, 25.84], [1.98, 1.05, 25.56], [1.98, 7.02, 26.68], [0.01, 9.74, 52.53], [1.99, 11.19, 53.02], [1.99, 2.51, 53.03], [1.99, 1.05, 51.93], [0.01, 1.06, 51.56], [1.99, 11.23, 50.21], [1.99, 2.51, 50.22], [1.99, 9.76, 49.0], [0.01, 1.06, 48.97], [0.01, 9.76, 48.78], [1.99, 11.22, 47.51], [1.99, 2.51, 47.51], [0.01, 1.06, 46.24], [0.01, 9.76, 46.07], [1.99, 1.07, 46.02], [1.99, 11.19, 44.81], [1.99, 8.34, 44.81], [0.01, 9.77, 43.49], [1.99, 9.76, 43.19], [1.99, 11.12, 41.91], [1.99, 8.4, 41.92], [0.01, 1.06, 41.77], [1.99, 9.76, 39.74], [0.01, 11.3, 39.59], [0.01, 2.42, 39.6], [0.01, 1.06, 38.32], [1.99, 1.07, 38.02], [0.01, 11.24, 36.7], [0.0, 2.49, 36.7], [0.01, 9.76, 35.49], [1.99, 1.06, 35.44], [1.99, 9.76, 35.27], [0.0, 11.22, 34.0], [0.01, 2.51, 34.0], [1.99, 1.06, 32.71], [1.99, 9.78, 32.55], [0.01, 1.07, 32.5], [0.01, 11.19, 31.3], [0.01, 8.35, 31.33], [1.99, 9.7, 29.98], [0.01, 9.72, 29.64], [0.01, 11.11, 28.48], [0.0, 8.25, 28.5], [1.99, 0.89, 28.43], [0.01, 3.94, 52.53], [1.99, 5.39, 53.02], [1.99, 8.31, 53.03], [1.99, 6.85, 51.93], [0.01, 6.86, 51.56], [1.99, 5.43, 50.21], [1.99, 8.31, 50.22], [1.99, 3.96, 49.0], [0.01, 6.86, 48.97], [0.01, 3.96, 48.78], [1.99, 5.42, 47.51], [1.99, 8.31, 47.51], [0.01, 6.86, 46.24], [0.01, 3.96, 46.07], [1.99, 6.86, 46.02], [1.99, 5.39, 44.81], [1.99, 2.54, 44.81], [0.01, 3.97, 43.49], [1.99, 3.96, 43.19], [1.99, 5.32, 41.91], [1.99, 2.6, 41.92], [0.01, 6.86, 41.77], [1.99, 3.96, 39.74], [0.01, 5.5, 39.59], [0.01, 8.22, 39.6], [0.01, 6.86, 38.32], [1.99, 6.86, 38.02], [0.01, 5.44, 36.7], [0.0, 8.29, 36.7], [0.01, 3.96, 35.49], [1.99, 6.86, 35.44], [1.99, 3.96, 35.27], [0.0, 5.42, 34.0], [0.01, 8.31, 34.0], [1.99, 6.85, 32.71], [1.99, 3.95, 32.54], [0.01, 6.86, 32.52], [0.01, 5.48, 31.21], [0.01, 2.61, 31.38], [1.99, 4.04, 29.95], [0.01, 3.9, 29.61], [0.01, 5.2, 28.28], [0.01, 2.38, 28.63], [1.99, 6.79, 29.08]], "largest_force_eV_per_A": 0.051}, "run_times": ["structure search with the learned potential PET-MAD and D3 (144 atoms): 302 s on 16 vCPUs (AMD EPYC).", "r²SCAN+rVV10 potentials and edges of a bulk crystal in our DFT code, 2 runs (8 to 22 atoms): 4 to 7 s each on 16 vCPUs (AMD EPYC).", "HSE06 band edges of a bulk crystal in our DFT code (8 atoms): 9 s on 16 vCPUs (AMD EPYC).", "HSE06 band edges of a bulk crystal in our DFT code (22 atoms): 16 s on 60 vCPUs (Intel Xeon).", "r²SCAN+rVV10 relaxation of a slab in our DFT code, 3 runs (56 to 144 atoms): 72 to 612 s each on 16 vCPUs (AMD EPYC).", "r²SCAN+rVV10 single point of a slab in our DFT code, 3 runs (56 to 144 atoms): 48 to 207 s each on 16 vCPUs (AMD EPYC, Intel Xeon)."]}